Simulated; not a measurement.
{"material": "R-3m NaYS₂(0001) on R-3m CuInO₂(01-12)", "family": "junctions of semiconductors and insulators", "design": {"substrate": "CuInO2", "film": "NaYS2", "fit": 1}, "method": "One abrupt interface between two stoichiometric slabs in vacuum, at 0 K, with the film strained to the substrate. Indices are on the axes of each space group's standard setting. Each crystal was relaxed beforehand in r²SCAN+rVV10 in VASP. The learned potential PET-MAD ranked its faces and endings, and with D3 chose the arrangement, and but for magnetic metals and some other magnets set the film's thinning and inner displacements and each slab's far face, which DFT holds as they are. r²SCAN+rVV10 in our DFT code (PAW, 480 eV, dipole correction) relaxed up to 6 Å on each side of the interface, and the same atoms of each slab alone, for up to three pairs of endings. The values are those of the pair with the highest work of separation less the cost of its two cuts, which is the potential's less what the bare slabs gain in DFT. Band edges are those of the unstrained bulk crystals in HSE06, plus any spin–orbit shift from r²SCAN in VASP, lined up by the atoms' potentials in each slab's middle, and followed to the interface along any field there.", "check_against_measurements": {"summary": "The valence offsets were compared with published measurements on 103 pairs, whatever face was measured, and the conduction offsets on 40, many of them derived from measured gaps. They were 0.91 and 0.93 eV off (root mean square). Half of the valence offsets were within 0.38 eV, but 19 missed by over 1 eV, and the worst by 3.9 eV. Sorted afterwards, those with a face that is said to be made neutral by a partly filled plane, or with a warning of a field, did no better than predicting no change, and those with a gap of over 6 eV were about 1.2 eV off. The work and the dipole are unchecked. About a fifth of the library was added after this comparison: most of its magnets, ordered alloys and semimetals, every crystal of over 24 atoms, and those with Pr, Nd or a noble gas.", "properties": {"valence offset": {"bar": "missed, with a mean error in a change of 0.92 eV, against a bar of 0.35 and 1.76 for predicting no change", "least_change_taken_as_resolved": "0.95 eV"}, "conduction offset": {"bar": "missed, with a mean error in a change of 0.70 eV, against a bar of 0.35 and 1.42 for predicting no change", "least_change_taken_as_resolved": "0.95 eV"}}}, "known_limit": "Our DFT code often warns that a k-mesh, which is shifted off Γ, lacks the crystal's symmetry. For 107 bulk crystals with that warning, the HSE06 gaps were within 0.1 eV of VASP's. Its effect on the slabs is untested.", "warnings": ["Nothing tests how far the two crystals would react in time, or whether this interface could be grown. Other faces, endings or oxygen contents can give very different values."], "caution": "Some of these results are doubtful; see the notes after them.", "substrate": {"formula": "CuInO2", "space_group": "R-3m", "lattice_lengths_A": [3.299, 3.299, 17.358], "face": "(01-12)", "cells_in_the_ending": 1, "outer_planes_before_relaxing": "O, CuIn at 0.6 Å, O at 1.1 Å, O at 2.7 Å", "on_the_relaxed_bare_face": "each element's outermost atom lies at a depth of 0.0 Å for O, 0.6 Å for Cu and 0.6 Å for In", "hse06_gap_eV": 1.69, "r2scan_rvv10_gap_without_spin_orbit_coupling_eV": 0.66, "spin_orbit_coupling_included": true, "bare_ionisation_energy_eV": 5.67, "bare_electron_affinity_eV": 3.98}, "film": {"formula": "NaYS2", "space_group": "R-3m", "lattice_lengths_A": [3.959, 3.959, 19.667], "face": "(0001)", "cells_in_the_ending": 2, "outer_planes_before_relaxing": "Na, S₂ at 1.8 Å", "on_the_relaxed_bare_face": "each element's outermost atom lies at a depth of 0.0 Å for Na, 1.4 Å for S and 2.9 Å for Y", "note": "The lattice lengths are the unstrained crystal's, and the bare levels the strained film's.", "hse06_gap_eV": 3.18, "r2scan_rvv10_gap_without_spin_orbit_coupling_eV": 2.63, "spin_orbit_coupling_included": true, "bare_ionisation_energy_eV": 3.77, "bare_electron_affinity_eV": 0.59}, "fit": "6 cells of NaYS₂(0001) on 4 of CuInO₂(01-12), with [1-100] along [20-2-1], in 80.4 Å² and 216 atoms; the film is strained by +2.6% and −3.8% in the plane and +0.6% along its normal", "values": {"valence_offset_eV": -0.05, "conduction_offset_eV": 1.44, "work_of_separation_J_per_m2": 0.46, "shortest_distance_across_A": 2.14, "interface_dipole_eV": -1.95, "alignment": "between types I and II, as the two valence edges are nearly level"}, "standard_errors": {}, "definitions": {"valence_offset_eV": "The film's valence edge less the substrate's.", "conduction_offset_eV": "The film's conduction edge less the substrate's.", "work_of_separation_J_per_m2": "The energy to part the interface into two relaxed slabs, with the film still strained.", "shortest_distance_across_A": "The shortest distance between an atom of the substrate and one of the film.", "interface_dipole_eV": "How far joining raises the film's levels against the substrate's, from where a common vacuum level puts them."}, "search": ["the learned potential PET-MAD, with D3's dispersion, relaxed 32 placings, and has a work of separation of 0.51 J/m² for this one", "CuInO₂ ends, before relaxing and in one cell of its face, in O, CuIn at 0.6 Å, O at 1.1 Å, O at 2.7 Å", "NaYS₂(0001) is made neutral by a partly filled outer plane, and ends, before relaxing and in 2 cells of its face, in Na, S₂ at 1.8 Å"], "other_endings": [], "bonding": "shortest distance across 2.14 Å (Na–O, the film's atom first); contacts within 1.17 times their covalent radii and 0.7 Å of both atoms' shortest: Na–O 3.7 per nm² at 2.14–2.44 Å, Na–Cu 1.2 per nm² at 2.57 Å, Na–In 1.2 per nm² at 2.81 Å", "structure": {"cell_A": [[3.299, 6.091, 0.0], [-9.898, 6.091, 0.0], [0.0, 0.0, 57.6]], "symbols": "O Cu In O O Cu In O O Cu In O O Cu In O O Cu In O O Cu In O O Cu In O O Cu In O O Cu In O O Cu In O O Cu In O O Cu In O O Cu In O O Cu In O O Cu In O O Cu In O O Cu In O O Cu In O O Cu In O O Cu In O O Cu In O O Cu In O O Cu In O O Cu In O O Cu In O O Cu In O O Cu In O O Cu In O O Cu In O O Cu In O O Cu In O O Cu In O O Cu In O O Cu In O O Cu In O O Cu In O Na S S Y Y S S Na Na S S Y Y S S Na Na S S Y Y S S Na Na S S Y Y S S Na Na S S Y Y S S Na Na S S Y Y S S Na Na S S Y Y S S Na Na S S Y Y S S Na Na S S Y Y S S Na", "substrate_atoms": 144, "positions_from_the_learned_potential_A": [[-3.3, 6.73, 7.21], [-6.6, 5.0, 7.8], [-4.95, 7.86, 7.81], [-3.3, 9.3, 8.23], [-4.95, 7.69, 9.95], [-8.25, 5.95, 10.52], [-3.3, 9.02, 10.42], [-4.95, 10.3, 11.01], [-3.3, 8.56, 12.56], [-3.3, 6.82, 13.14], [-4.95, 9.87, 13.14], [-6.6, 5.08, 13.71], [-4.95, 9.46, 15.28], [-4.95, 7.72, 15.85], [-6.6, 4.67, 15.85], [-8.25, 5.98, 16.42], [-6.6, 4.26, 17.99], [-3.3, 8.61, 18.56], [-8.25, 5.56, 18.56], [-3.3, 6.87, 19.14], [-8.25, 5.15, 20.71], [-4.95, 9.5, 21.28], [-3.3, 6.46, 21.28], [-4.95, 7.76, 21.85], [-6.6, 6.04, 23.42], [-6.6, 4.3, 23.99], [-4.95, 7.35, 23.99], [-6.6, 8.66, 24.57], [-4.96, 6.94, 26.12], [-8.26, 5.17, 26.65], [-3.28, 8.18, 26.69], [-4.94, 9.5, 27.17], [-3.18, 7.94, 28.89], [-6.71, 6.05, 29.39], [-4.96, 9.14, 29.29], [-6.57, 10.44, 29.64], [-0.0, 6.73, 7.21], [-3.3, 5.0, 7.8], [-1.65, 7.86, 7.81], [-3.3, 3.21, 8.23], [-1.65, 7.69, 9.95], [-4.95, 5.95, 10.52], [-3.3, 2.92, 10.42], [-4.95, 4.2, 11.01], [-3.3, 2.47, 12.56], [-0.0, 6.82, 13.14], [-4.95, 3.78, 13.14], [-3.3, 5.08, 13.71], [-4.95, 3.36, 15.28], [-1.65, 7.72, 15.85], [-3.3, 4.67, 15.85], [-4.95, 5.98, 16.42], [-3.3, 4.26, 17.99], [-3.3, 2.52, 18.56], [-4.95, 5.56, 18.56], [-0.0, 6.87, 19.14], [-4.95, 5.15, 20.71], [-4.95, 3.41, 21.28], [-0.0, 6.46, 21.28], [-1.65, 7.76, 21.85], [-3.3, 6.04, 23.42], [-3.3, 4.3, 23.99], [-1.65, 7.35, 23.99], [-3.3, 8.66, 24.57], [-1.62, 6.91, 26.13], [-4.97, 5.18, 26.5], [-3.26, 2.16, 26.72], [-4.95, 3.46, 27.06], [-0.06, 7.92, 28.91], [-3.09, 6.16, 29.29], [-4.88, 3.47, 29.16], [-6.67, 4.3, 29.95], [-6.6, 6.73, 7.21], [-6.6, 11.1, 7.8], [-8.25, 7.86, 7.81], [-6.6, 9.3, 8.23], [-8.25, 7.69, 9.95], [1.65, 5.95, 10.52], [-6.6, 9.02, 10.42], [1.65, 4.2, 11.01], [-6.6, 8.56, 12.56], [-6.6, 6.82, 13.14], [1.65, 3.78, 13.14], [-6.6, 11.17, 13.71], [1.65, 3.36, 15.28], [-8.25, 7.72, 15.85], [-6.6, 10.76, 15.85], [1.65, 5.98, 16.42], [-6.6, 10.35, 17.99], [-6.6, 8.61, 18.56], [1.65, 5.56, 18.56], [-6.6, 6.87, 19.14], [1.65, 5.15, 20.71], [1.65, 3.41, 21.28], [-6.6, 6.46, 21.28], [-8.25, 7.76, 21.85], [-6.6, 12.14, 23.42], [-6.6, 10.4, 23.99], [-8.25, 7.35, 23.99], [0.0, 2.57, 24.57], [-8.28, 6.92, 26.14], [1.6, 5.2, 26.7], [-6.63, 8.21, 26.7], [1.64, 3.45, 27.21], [-6.65, 7.82, 28.89], [-9.85, 6.09, 29.12], [1.62, 3.2, 29.37], [0.01, 4.47, 29.77], [-0.0, 0.64, 7.21], [0.0, 5.0, 7.8], [-1.65, 1.77, 7.81], [0.0, 3.21, 8.23], [-1.65, 1.6, 9.95], [-1.65, 5.95, 10.52], [-0.0, 2.92, 10.42], [-1.65, 4.2, 11.01], [-0.0, 2.47, 12.56], [-0.0, 0.73, 13.14], [-1.65, 3.78, 13.14], [-0.0, 5.08, 13.71], [-1.65, 3.36, 15.28], [-1.65, 1.62, 15.85], [-0.0, 4.67, 15.85], [-1.65, 5.98, 16.42], [-0.0, 4.26, 17.99], [-0.0, 2.52, 18.56], [-1.65, 5.56, 18.56], [-0.0, 0.78, 19.14], [-1.65, 5.15, 20.71], [-1.65, 3.41, 21.28], [-0.0, 0.37, 21.28], [-1.65, 1.67, 21.85], [-0.0, 6.04, 23.42], [-0.0, 4.3, 23.99], [-1.65, 1.26, 23.99], [-3.3, 2.57, 24.57], [1.66, 6.94, 26.13], [-1.59, 5.19, 26.75], [-0.02, 2.17, 26.73], [-1.65, 3.45, 27.32], [0.01, 1.8, 28.93], [-0.22, 6.04, 28.77], [-1.63, 3.14, 29.63], [-3.23, 4.45, 29.85], [-2.97, 8.64, 50.39], [-4.01, 6.66, 48.98], [-7.31, 4.59, 49.04], [-5.06, 4.63, 47.52], [-5.09, 8.66, 47.44], [-2.83, 8.7, 45.97], [-6.15, 6.62, 45.96], [-7.23, 4.61, 44.18], [-3.93, 6.64, 44.18], [-5.05, 8.67, 42.41], [-5.05, 4.61, 42.41], [-6.13, 6.64, 40.89], [-2.83, 8.67, 40.89], [-7.2, 4.61, 39.36], [-3.91, 6.64, 39.36], [-5.03, 4.61, 37.59], [-5.03, 8.67, 37.59], [-2.79, 8.64, 35.83], [-6.08, 6.65, 35.91], [-3.89, 6.6, 34.3], [-7.14, 4.64, 34.39], [-4.95, 4.59, 32.87], [-5.0, 8.67, 32.82], [-2.81, 8.65, 31.54], [0.33, 6.61, 50.39], [-0.71, 4.63, 48.98], [-4.01, 2.56, 49.04], [-1.76, 2.6, 47.52], [-1.79, 6.63, 47.44], [0.47, 6.67, 45.97], [-2.85, 4.59, 45.96], [-3.93, 2.58, 44.18], [-0.63, 4.61, 44.18], [-1.75, 6.64, 42.41], [-1.75, 2.58, 42.41], [-2.83, 4.61, 40.89], [0.47, 6.64, 40.89], [-3.91, 2.58, 39.36], [-0.61, 4.61, 39.36], [-1.73, 2.58, 37.59], [-1.73, 6.64, 37.59], [0.48, 6.62, 35.77], [-2.78, 4.58, 35.81], [-0.6, 4.59, 34.21], [-3.87, 2.58, 34.27], [-1.66, 2.52, 32.52], [-1.68, 6.63, 32.78], [0.5, 6.33, 31.26], [-6.27, 10.67, 50.39], [-7.31, 8.69, 48.98], [-0.71, 0.52, 49.04], [-8.36, 6.66, 47.52], [1.51, 4.6, 47.44], [-6.13, 10.73, 45.97], [0.45, 2.56, 45.96], [-0.63, 0.55, 44.18], [-7.23, 8.67, 44.18], [1.55, 4.61, 42.41], [-8.35, 6.64, 42.41], [0.47, 2.58, 40.89], [-6.13, 10.7, 40.89], [-0.61, 0.55, 39.36], [-7.2, 8.67, 39.36], [-8.33, 6.64, 37.59], [1.57, 4.61, 37.59], [-6.11, 10.73, 35.87], [0.43, 2.6, 35.82], [-7.18, 8.67, 34.39], [-0.56, 0.57, 34.28], [-8.17, 6.72, 32.9], [1.69, 4.57, 32.84], [-5.84, 10.88, 31.61]], "relaxed_positions_A": [[-3.3, 6.73, 7.21], [-6.6, 5.0, 7.8], [-4.95, 7.86, 7.81], [-3.3, 9.3, 8.23], [-4.95, 7.69, 9.95], [-8.25, 5.95, 10.52], [-3.3, 9.02, 10.42], [-4.95, 10.3, 11.01], [-3.3, 8.56, 12.56], [-3.3, 6.82, 13.14], [-4.95, 9.87, 13.14], [-6.6, 5.08, 13.71], [-4.95, 9.46, 15.28], [-4.95, 7.72, 15.85], [-6.6, 4.67, 15.85], [-8.25, 5.98, 16.42], [-6.6, 4.26, 17.99], [-3.3, 8.61, 18.56], [-8.25, 5.56, 18.56], [-3.3, 6.87, 19.14], [-8.25, 5.15, 20.71], [-4.95, 9.5, 21.28], [-3.3, 6.46, 21.28], [-4.95, 7.76, 21.85], [-6.6, 6.04, 23.42], [-6.6, 4.3, 23.99], [-4.95, 7.35, 23.99], [-6.6, 8.66, 24.57], [-4.96, 6.95, 26.12], [-8.27, 5.17, 26.66], [-3.29, 8.19, 26.69], [-4.94, 9.5, 27.17], [-3.19, 7.95, 28.89], [-6.7, 6.06, 29.39], [-4.96, 9.16, 29.29], [-6.57, 10.45, 29.65], [-0.0, 6.73, 7.21], [-3.3, 5.0, 7.8], [-1.65, 7.86, 7.81], [-3.3, 3.21, 8.23], [-1.65, 7.69, 9.95], [-4.95, 5.95, 10.52], [-3.3, 2.92, 10.42], [-4.95, 4.2, 11.01], [-3.3, 2.47, 12.56], [0.0, 6.82, 13.14], [-4.95, 3.78, 13.14], [-3.3, 5.08, 13.71], [-4.95, 3.36, 15.28], [-1.65, 7.72, 15.85], [-3.3, 4.67, 15.85], [-4.95, 5.98, 16.42], [-3.3, 4.26, 17.99], [-3.3, 2.52, 18.56], [-4.95, 5.56, 18.56], [0.0, 6.87, 19.14], [-4.95, 5.15, 20.71], [-4.95, 3.41, 21.28], [0.0, 6.46, 21.28], [-1.65, 7.76, 21.85], [-3.3, 6.04, 23.42], [-3.3, 4.3, 23.99], [-1.65, 7.35, 23.99], [-3.3, 8.66, 24.57], [-1.62, 6.92, 26.13], [-4.98, 5.19, 26.51], [-3.26, 2.16, 26.72], [-4.96, 3.47, 27.06], [-0.07, 7.94, 28.91], [-3.13, 6.17, 29.29], [-4.9, 3.48, 29.16], [-6.68, 4.31, 29.95], [-6.6, 6.73, 7.21], [-6.6, 11.1, 7.8], [-8.25, 7.86, 7.81], [-6.6, 9.3, 8.23], [-8.25, 7.69, 9.95], [1.65, 5.95, 10.52], [-6.6, 9.02, 10.42], [1.65, 4.2, 11.01], [-6.6, 8.56, 12.56], [-6.6, 6.82, 13.14], [1.65, 3.78, 13.14], [-6.6, 11.17, 13.71], [1.65, 3.36, 15.28], [-8.25, 7.72, 15.85], [-6.6, 10.76, 15.85], [1.65, 5.98, 16.42], [-6.6, 10.35, 17.99], [-6.6, 8.61, 18.56], [1.65, 5.56, 18.56], [-6.6, 6.87, 19.14], [1.65, 5.15, 20.71], [1.65, 3.41, 21.28], [-6.6, 6.46, 21.28], [-8.25, 7.76, 21.85], [-6.6, 12.14, 23.42], [-6.6, 10.4, 23.99], [-8.25, 7.35, 23.99], [0.0, 2.57, 24.57], [-8.28, 6.93, 26.14], [1.64, 5.21, 26.69], [-6.63, 8.22, 26.7], [1.65, 3.45, 27.21], [-6.64, 7.83, 28.89], [-9.86, 6.1, 29.13], [1.62, 3.21, 29.37], [0.01, 4.48, 29.77], [-0.0, 0.64, 7.21], [0.0, 5.0, 7.8], [-1.65, 1.77, 7.81], [0.0, 3.21, 8.23], [-1.65, 1.6, 9.95], [-1.65, 5.95, 10.52], [-0.0, 2.92, 10.42], [-1.65, 4.2, 11.01], [0.0, 2.47, 12.56], [0.0, 0.73, 13.14], [-1.65, 3.78, 13.14], [0.0, 5.08, 13.71], [-1.65, 3.36, 15.28], [-1.65, 1.62, 15.85], [0.0, 4.67, 15.85], [-1.65, 5.98, 16.42], [0.0, 4.26, 17.99], [0.0, 2.52, 18.56], [-1.65, 5.56, 18.56], [0.0, 0.78, 19.14], [-1.65, 5.15, 20.71], [-1.65, 3.41, 21.28], [0.0, 0.37, 21.28], [-1.65, 1.67, 21.85], [0.0, 6.04, 23.42], [0.0, 4.3, 23.99], [-1.65, 1.26, 23.99], [-3.3, 2.57, 24.57], [1.66, 6.94, 26.13], [-1.61, 5.19, 26.75], [-0.02, 2.18, 26.73], [-1.65, 3.45, 27.32], [-0.0, 1.81, 28.93], [-0.21, 6.06, 28.82], [-1.64, 3.15, 29.64], [-3.24, 4.46, 29.84], [-2.97, 8.63, 50.42], [-4.0, 6.66, 49.01], [-7.3, 4.58, 49.07], [-5.05, 4.63, 47.55], [-5.08, 8.65, 47.47], [-2.82, 8.69, 45.99], [-6.14, 6.61, 45.99], [-7.22, 4.6, 44.21], [-3.92, 6.64, 44.21], [-5.05, 8.67, 42.44], [-5.05, 4.6, 42.44], [-6.12, 6.64, 40.91], [-2.82, 8.67, 40.91], [-7.2, 4.61, 39.39], [-3.9, 6.64, 39.39], [-5.02, 4.6, 37.62], [-5.02, 8.67, 37.62], [-2.79, 8.63, 35.83], [-6.07, 6.65, 35.9], [-3.89, 6.59, 34.3], [-7.13, 4.64, 34.39], [-4.95, 4.58, 32.86], [-5.0, 8.67, 32.8], [-2.8, 8.63, 31.52], [0.33, 6.6, 50.42], [-0.71, 4.63, 49.01], [-4.0, 2.55, 49.07], [-1.75, 2.6, 47.55], [-1.78, 6.62, 47.47], [0.48, 6.66, 45.99], [-2.85, 4.58, 45.99], [-3.92, 2.57, 44.21], [-0.62, 4.6, 44.21], [-1.75, 6.64, 42.44], [-1.75, 2.57, 42.44], [-2.82, 4.6, 40.91], [0.48, 6.64, 40.91], [-3.9, 2.58, 39.39], [-0.6, 4.61, 39.39], [-1.72, 2.57, 37.62], [-1.72, 6.64, 37.62], [0.49, 6.62, 35.77], [-2.78, 4.57, 35.8], [-0.59, 4.59, 34.22], [-3.87, 2.57, 34.27], [-1.65, 2.53, 32.5], [-1.67, 6.62, 32.77], [0.53, 6.32, 31.27], [-6.26, 10.67, 50.42], [-7.3, 8.69, 49.01], [-0.7, 0.52, 49.07], [-8.35, 6.66, 47.55], [1.51, 4.59, 47.47], [-6.12, 10.72, 45.99], [0.45, 2.55, 45.99], [-0.62, 0.54, 44.21], [-7.22, 8.67, 44.21], [1.55, 4.6, 42.44], [-8.35, 6.64, 42.44], [0.48, 2.57, 40.91], [-6.12, 10.7, 40.91], [-0.6, 0.54, 39.39], [-7.2, 8.67, 39.39], [-8.32, 6.64, 37.62], [1.58, 4.6, 37.62], [-6.11, 10.73, 35.87], [0.43, 2.6, 35.82], [-7.18, 8.67, 34.4], [-0.55, 0.56, 34.29], [-8.16, 6.72, 32.91], [1.7, 4.56, 32.84], [-5.83, 10.9, 31.61]], "largest_force_eV_per_A": 0.045}, "notes_on_the_results": {"warnings": ["NaYS₂'s bare levels, and so the dipole, are those of its partly filled plane, and may be far from a real surface's. So may the line-up, where the crystals hardly bond."]}, "run_times": ["structure search with the learned potential PET-MAD and D3 (216 atoms): 425 s on 16 vCPUs (AMD EPYC).", "r²SCAN+rVV10 potentials and edges of a bulk crystal in our DFT code, 2 runs (4 atoms): 5 to 6 s each on 16 vCPUs (AMD EPYC).", "HSE06 band edges of a bulk crystal in our DFT code, 2 runs (4 atoms): 6 to 9 s each on 16 vCPUs (AMD EPYC).", "r²SCAN+rVV10 relaxation of a slab in our DFT code, 3 runs (72 to 216 atoms): 55 to 415 s each on 16 vCPUs (Intel Xeon).", "r²SCAN+rVV10 single point of a slab in our DFT code, 3 runs (72 to 216 atoms): 91 to 457 s each on 16 vCPUs (Intel Xeon)."]}